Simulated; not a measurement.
{"formula": "Y3Zn3In2", "space_group": "Cmcm", "property": "magnetic ground state among collinear orders", "method": {"name": "r²SCAN", "program": "dft", "known_error": "On metals with no moment on V to Ni or in an f shell in our tests, it told rightly whether a magnet has a net moment or is an antiferromagnet in 4 of 7, gave moments to 7 of 18 that have no magnetic order, and made weak magnets' moments several times too large. Its competing phases and elements may have used any of our builds. Put on one zero, their energies agreed within 0.13 meV per atom in nine of ten, but about one magnetic run in fifty ended in another state."}, "notes": ["The moments are spins alone, and a site's is that within a sphere whose radius is about 0.4 of its atom's shortest bond.", "A label such as Y1 counts that element's sites, in the structure's order.", "The polarisation is averaged over about 0.1 eV."], "caution": "Some of these results are doubtful; see the notes after them.", "structure": {"cell": {"a": 4.433, "b": 11.198, "c": 14.702}, "sites": [["Y", "4c", 0, 0.1377, 0.25], ["Y", "8f", 0, 0.4229, 0.1154], ["Zn", "4c", 0, 0.855, 0.25], ["Zn", "8f", 0, 0.1, 0.037], ["In", "8f", 0, 0.2881, 0.5947]], "relaxed_in": "r²SCAN", "starting_structure": "a guess, made by putting other elements into a known structure and scaling its cell"}, "values": {"magnetic_order": "ferromagnetic", "kind_of_order_is_decided_in_this_method": false, "net_moment_μB_per_formula_unit": 0.59, "magnetisation_T": 0.038, "site_moments_μB": {"Y1": 0.11, "Y2": 0.07}, "spin_polarisation_at_fermi_level_percent": 22, "list_of_orders": [{"order": "parallel spins", "energy_meV_per_magnetic_atom": 0}, {"order": "no moments", "energy_meV_per_magnetic_atom": 6.8}]}, "ground_state": {"method": "r²SCAN", "program": "dft", "energy_above_hull_meV_per_atom": 56}, "notes_on_the_results": {"notes": ["By their coarse meshes of k-points, the list's energies can be several meV off.", "The magnetic order is undecided, since a rougher run with opposed spins, which are slight within the atomic spheres, ended near or below parallel spins and wasn't followed up. The values are for the lowest of the other states. DFT often gives a metal weak moments that the real one lacks, so this one's may not be real.", "No state is clearly lower than this one, of those found from seven collinear starts. The list's distances and energies, per Y, are from rougher runs with fewer k-points, on the structure relaxed from parallel spins. With the two compared states relaxed and with the full k-points, the best other state lies 5.1 meV per Y higher. One rougher run, whose opposed spins are slight within the atomic spheres, ended 0.9 meV per Y above parallel spins, and isn't counted among the other states. So parallel spins may lead by less or not at all."]}}